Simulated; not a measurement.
{"formula": "PdSb2S4", "space_group": "P2_1/c", "property": "orbital make-up of the electronic states", "method": {"name": "r²SCAN+rVV10, with Löwdin's projections of the states", "program": "our DFT code", "known_error": "In our tests on 61 crystals, our DFT code and VASP agreed within 0.05 eV on a centre and 1 point on a share nine times in ten, but another choice of orbitals often changes a share by 10 to 60% of itself, and typically moves a centre by 0.1 eV, or by 0.3 for an early metal's d and 0.7 for a metal's p."}, "notes": ["Our DFT code projects the states on free atoms' orbitals, made orthogonal by Löwdin's method, and our own script averages over energy, so counts and shares are approximate.", "A shell's centre is the mean energy of the middle 80% of its filled states, over all its element's atoms, and its marks are the means around their 10% and 90% points. Its count includes its share of the bonds, so a formally empty shell has one too.", "Energies are from the valence-band top, and states are counted down to −12 eV, or −17 for Sb 5s, Sb 5p and S 3p. A shell may have gaps between its marks, so its centre is a mean and needn't be a level. Weight in a distant band can pull a mark far out, and the centre too.", "The shares of the highest filled and the lowest empty state are means over any states that are degenerate with them. Those within 0.3 eV can differ, since a flatter band nearby can outweigh that state.", "The rest of the states lies in shells that aren't named, such as most elements' outer s, or in no orbital, as between the atoms. Most metals' empty p shells aren't projected on, so their neighbours' counts and shares take in part of that weight.", "These states are calculated without spin–orbit coupling, which would split Sb 5p.", "The remaining notes are on the crystal's structure and ground state.", "Without spin–orbit coupling, a narrow gap in r²SCAN+rVV10 of a compound of Sb, Te, Hg or Tl can be too wide as well as too narrow."], "values": {"filled_shells": {"Pd 4d": {"electrons_per_atom": 8.9, "centre_eV": -2.91, "lower_mark_eV": -5.3, "upper_mark_eV": -1.3}, "Sb 5s": {"electrons_per_atom": 1.8, "centre_eV": -8.6, "lower_mark_eV": -13.9, "upper_mark_eV": -2.1}, "Sb 5p": {"electrons_per_atom": 2.4, "centre_eV": null, "lower_mark_eV": null, "upper_mark_eV": -1.5}, "S 3p": {"electrons_per_atom": 4.5, "centre_eV": -3.43, "lower_mark_eV": -6.5, "upper_mark_eV": -1.1}}, "shares_within_0.3_eV_of_the_valence_band_top_percent": {"S 3p": 63, "Pd 4d": 15, "Sb 5s": 12, "Sb 5p": 8, "the rest": 2}, "shares_within_0.3_eV_of_the_conduction_band_bottom_percent": {"S 3p": 41, "Pd 4d": 27, "Sb 5p": 18, "Sb 5s": 2, "the rest": 12}, "shares_of_the_highest_filled_state_percent": {"S 3p": 65, "Pd 4d": 16, "Sb 5s": 12, "Sb 5p": 6, "the rest": 2}, "shares_of_the_lowest_empty_state_percent": {"S 3p": 41, "Pd 4d": 29, "Sb 5p": 14, "Sb 5s": 1, "the rest": 14}}, "structure": {"cell": {"a": 4.37, "b": 11.988, "c": 6.247, "beta": 97.14}, "sites": [["Pd", "2a", 0, 0, 0], ["Sb", "4e", 0.1462, 0.1499, 0.518], ["S", "4e", 0.1664, 0.6662, 0.6746], ["S", "4e", 0.2692, 0.5474, 0.2133]], "relaxed_in": "r²SCAN+rVV10", "starting_structure": "a guess, made by putting other elements into another crystal's structure, and relaxing or resizing it with learned potentials"}, "ground_state": {"method": "r²SCAN+rVV10", "program": "our DFT code", "energy_above_hull_meV_per_atom": 0, "magnetic_order": "none"}, "notes_on_the_results": {"notes": ["Part of Sb 5p lies far down, among the s bands, which pull its lower mark down to −12.3 eV, and can pull its centre too, which comes out at −4.64 eV, so neither is given as a value.", "The remaining notes are on the crystal's structure and ground state.", "The crystal's relaxation began in space group P-1 with 14 atoms in the primitive cell, and ended within 0.03 Å of the higher symmetry of space group P2_1/c."]}, "run_times": {"this_property": ["Our DFT code, r²SCAN+rVV10 single point with density of states (14 atoms, 105 k-points, 585-point k-mesh for the density of states): 48 s on 16 vCPUs (AMD EPYC)."]}}